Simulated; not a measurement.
{"material": "Fm-3m Rh(111) on Aea2 Si₂CN₄(100)", "family": "metals on semiconductors and insulators", "design": {"substrate": "Si2CN4", "film": "Rh", "fit": 1}, "method": "One abrupt interface between two stoichiometric slabs in vacuum, at 0 K, with the film strained to the substrate. Indices are on the axes of each space group's standard setting. Each crystal was relaxed beforehand in r²SCAN+rVV10 in VASP. The learned potential PET-MAD ranked its faces and endings, and with D3 chose the arrangement, and but for magnetic metals and some other magnets set the film's thinning and inner displacements and each slab's far face, which DFT holds as they are. r²SCAN+rVV10 in our DFT code (PAW, 480 eV, dipole correction) relaxed up to 6 Å on each side of the interface, and the same atoms of each slab alone, for up to three pairs of endings. The values are those of the pair with the highest work of separation less the cost of its two cuts, which is the potential's less what the bare slabs gain in DFT. Band edges are those of the unstrained bulk crystals in HSE06, plus any spin–orbit shift from r²SCAN in VASP, lined up by the atoms' potentials in each slab's middle, and followed to the interface along any field there.", "check_against_measurements": {"summary": "The barriers were compared with published measurements on 249 pairs, whatever face was measured and with a pair's two barriers related by its measured gap, and were 0.45 eV off for electrons and 0.53 for holes (root mean square), with the largest misses on wide gaps. Their differences between two substrates under one metal beat predicting none, though for electrons only narrowly without the gaps of over 5 eV, but those between two metals on one substrate didn't: they were 0.44 eV off against 0.38, though 70% of those measured at 0.2 eV or more had the right sign. The works were compared with those of 62 pairs, mostly from liquid drops on ceramics or glass and then raised by 28% (the median by which the solid metals' calculated surface energies exceed their liquids' measured surface tensions), and were 0.76 J/m² too high on average, most of all on nitrides, SiC and diamond, and their differences were worse than predicting none (1.04 against 0.54 J/m²). The dipole is unchecked. Where two metals' barriers were calculated to differ by 0.65 eV or more, the measured difference was typically a third of that, so a ranking of metals is the calculation's, and may not hold in real contacts. The 25 electron barriers that were calculated at 0.6 eV or less, with 1.5 eV or more for holes, were 0.5 eV too low on average. About a fifth of the library was added after this comparison: most of its magnets, ordered alloys and semimetals, every crystal of over 24 atoms, and those with Pr, Nd or a noble gas. Eleven electron barriers with those metals, seven of them Cr's, were then 0.77 eV off, or 0.43 without Cr on BN, which was 2.2 eV too low. Three more were stopped unfinished.", "properties": {"electron barrier": {"bar": "missed, with an error in a change of substrate of 0.63 eV, against a bar of 0.40 and 1.31 for predicting no change", "least_change_taken_as_resolved": "0.65 eV"}, "hole barrier": {"bar": "missed, with an error in a change of substrate of 0.80 eV, against a bar of 0.40 and 1.71 for predicting no change", "least_change_taken_as_resolved": "0.8 eV"}}, "failed": {"a barrier's change between two metals on one substrate": "an error of 0.44 eV, against a bar of 0.40 and 0.38 for predicting no change", "work of separation": "an error in a change of 1.04 J/m², against a bar of 0.45 and 0.54 for predicting no change"}}, "known_limit": "Against measurements of liquid metals on crystals with a gap, this method's works of separation did worse than predicting no change. They are those of ideal, clean faces, and can be many times the measured ones, above all on diamond, SiC and nitrides. Our DFT code often warns that a k-mesh, which is shifted off Γ, lacks the crystal's symmetry. For 107 bulk crystals with that warning, the HSE06 gaps were within 0.1 eV of VASP's. Its effect on the slabs is untested.", "warnings": ["Nothing tests how far the two crystals would react in time, or whether this interface could be grown. Other faces, endings or oxygen contents can give very different values."], "substrate": {"formula": "Si2CN4", "space_group": "Aea2", "lattice_lengths_A": [5.447, 13.937, 4.835], "face": "(100)", "cells_in_the_ending": 1, "outer_planes_before_relaxing": "SiN, CN₂ at 0.7 Å, SiN at 1.3 Å, SiN at 2.8 Å", "on_the_relaxed_bare_face": "each element's outermost atom lies at a depth of 0.0 Å for N, 0.4 Å for C and 0.5 Å for Si", "hse06_gap_eV": 5.77, "r2scan_rvv10_gap_without_spin_orbit_coupling_eV": 4.9, "spin_orbit_coupling_included": false, "bare_ionisation_energy_eV": 7.69, "bare_electron_affinity_eV": 1.92}, "film": {"formula": "Rh", "space_group": "Fm-3m", "lattice_lengths_A": [3.795, 3.795, 3.795], "face": "(111)", "cells_in_the_ending": 1, "outer_planes_before_relaxing": "Rh, Rh at 2.2 Å", "note": "The lattice lengths are the unstrained crystal's, and the bare levels the strained film's.", "bare_work_function_eV": 5.11}, "fit": "5 cells of Rh(111) on 1 of Si₂CN₄(100), with [1-21] along [001], in 33.7 Å² and 79 atoms; the film is strained by +4.0% and +3.9% in the plane and −2.0% along its normal", "values": {"electron_barrier_eV": 3.38, "hole_barrier_eV": 2.39, "work_of_separation_J_per_m2": 1.95, "shortest_distance_across_A": 2.12, "interface_dipole_eV": -0.19}, "standard_errors": {}, "definitions": {"electron_barrier_eV": "The substrate's conduction edge less the Fermi level.", "hole_barrier_eV": "The Fermi level less the substrate's valence edge.", "work_of_separation_J_per_m2": "The energy to part the interface into two relaxed slabs, with the film still strained.", "shortest_distance_across_A": "The shortest distance between an atom of the substrate and one of the film.", "interface_dipole_eV": "How far joining raises the film's levels against the substrate's, from where a common vacuum level puts them."}, "search": ["the learned potential PET-MAD, with D3's dispersion, relaxed 32 placings, and has a work of separation of 2.04 J/m² for this one", "Si₂CN₄ ends, before relaxing and in one cell of its face, in SiN, CN₂ at 0.7 Å, SiN at 1.3 Å, SiN at 2.8 Å"], "other_endings": [], "bonding": "shortest distance across 2.12 Å (Rh–N, the film's atom first); contacts within 1.17 times their covalent radii and 0.7 Å of both atoms' shortest: Rh–N 8.9 per nm² at 2.12–2.28 Å, Rh–Si 8.9 per nm² at 2.45–2.53 Å", "structure": {"cell_A": [[4.835, 0.0, 0.0], [2.418, 6.968, 0.0], [0.0, 0.0, 43.2]], "symbols": "N Si N C N Si N N Si N C N Si N N Si N C N Si N N Si N C N Si N N Si N C N Si N N Si N C N Si N N Si N C N Si N Rh Rh Rh Rh Rh Rh Rh Rh Rh Rh Rh Rh Rh Rh Rh Rh Rh Rh Rh Rh Rh Rh Rh Rh Rh Rh Rh Rh Rh Rh", "substrate_atoms": 49, "positions_from_the_learned_potential_A": [[4.1, 2.68, 6.67], [2.61, 2.33, 7.16], [1.89, 0.84, 7.09], [4.55, 6.6, 7.12], [4.68, 5.42, 7.15], [4.81, 3.79, 7.68], [1.66, 3.5, 7.96], [4.1, 3.74, 9.3], [2.42, 4.1, 9.42], [2.15, 5.76, 9.6], [7.04, 6.93, 9.9], [4.61, 1.13, 10.19], [4.84, 2.79, 10.53], [1.67, 3.19, 10.68], [4.1, 3.17, 12.04], [2.42, 2.82, 12.19], [2.14, 1.2, 12.57], [2.18, 0.0, 12.72], [4.56, 5.77, 12.86], [4.84, 4.15, 13.24], [1.68, 3.8, 13.4], [4.1, 3.8, 14.76], [2.42, 4.15, 14.91], [2.14, 5.77, 15.3], [4.59, 0.0, 15.44], [4.56, 1.2, 15.58], [4.84, 2.82, 15.97], [1.68, 3.17, 16.12], [4.1, 3.17, 17.48], [2.42, 2.82, 17.64], [2.14, 1.2, 18.02], [2.18, 0.0, 18.16], [4.56, 5.77, 18.3], [4.84, 4.15, 18.69], [1.68, 3.8, 18.84], [4.09, 3.78, 20.19], [2.43, 4.19, 20.34], [2.21, 5.85, 20.68], [4.64, 0.05, 20.97], [4.59, 1.21, 21.3], [4.83, 2.89, 21.46], [1.67, 3.24, 21.59], [4.06, 3.44, 22.91], [2.42, 3.06, 23.13], [2.37, 1.44, 23.77], [2.38, 0.27, 23.39], [4.81, 6.07, 23.1], [4.75, 4.57, 24.05], [1.57, 4.0, 24.29], [1.38, 1.66, 36.53], [2.18, 0.27, 34.46], [0.57, 0.28, 32.34], [1.37, 1.67, 30.19], [2.15, 0.3, 28.09], [0.56, 0.27, 26.0], [3.79, 3.06, 36.53], [4.6, 1.66, 34.46], [2.99, 1.67, 32.34], [3.8, 3.06, 30.16], [4.55, 1.72, 28.01], [3.0, 1.63, 25.91], [3.79, 5.84, 36.53], [4.6, 4.45, 34.46], [2.99, 4.46, 32.34], [3.8, 5.84, 30.17], [4.55, 4.45, 28.03], [3.04, 4.5, 25.74], [6.21, 4.45, 36.53], [2.18, 3.06, 34.46], [5.41, 3.06, 32.34], [6.22, 4.45, 30.17], [2.21, 3.07, 28.07], [5.47, 3.01, 25.95], [3.79, 0.27, 36.53], [2.18, 5.85, 34.46], [5.41, 5.85, 32.34], [3.78, 0.25, 30.19], [2.21, 5.84, 28.08], [5.42, 5.93, 26.04]], "relaxed_positions_A": [[4.1, 2.68, 6.67], [2.61, 2.33, 7.16], [1.89, 0.84, 7.09], [4.55, 6.6, 7.12], [4.68, 5.42, 7.15], [4.81, 3.79, 7.68], [1.66, 3.5, 7.96], [4.1, 3.74, 9.3], [2.42, 4.1, 9.42], [2.15, 5.76, 9.6], [7.04, 6.93, 9.9], [4.61, 1.13, 10.19], [4.84, 2.79, 10.53], [1.67, 3.19, 10.68], [4.1, 3.17, 12.04], [2.42, 2.82, 12.19], [2.14, 1.2, 12.57], [2.18, 0.0, 12.72], [4.56, 5.77, 12.86], [4.84, 4.15, 13.24], [1.68, 3.8, 13.4], [4.1, 3.8, 14.76], [2.42, 4.15, 14.91], [2.14, 5.77, 15.3], [4.59, 0.0, 15.44], [4.56, 1.2, 15.58], [4.84, 2.82, 15.97], [1.68, 3.17, 16.12], [4.1, 3.17, 17.48], [2.42, 2.82, 17.64], [2.14, 1.2, 18.02], [2.18, 0.0, 18.16], [4.56, 5.77, 18.3], [4.84, 4.15, 18.69], [1.68, 3.8, 18.84], [4.09, 3.78, 20.19], [2.43, 4.19, 20.35], [2.21, 5.85, 20.67], [4.62, 0.05, 20.97], [4.57, 1.21, 21.29], [4.82, 2.89, 21.47], [1.67, 3.23, 21.59], [4.06, 3.44, 22.91], [2.42, 3.02, 23.13], [2.38, 1.41, 23.76], [2.44, 0.23, 23.4], [4.9, 6.03, 23.15], [4.75, 4.52, 24.09], [1.57, 3.94, 24.31], [1.37, 1.68, 36.56], [2.17, 0.28, 34.49], [0.56, 0.29, 32.37], [1.37, 1.69, 30.22], [2.15, 0.33, 28.12], [0.52, 0.29, 26.04], [3.78, 3.07, 36.56], [4.59, 1.68, 34.49], [2.98, 1.68, 32.37], [3.8, 3.07, 30.2], [4.56, 1.72, 28.06], [2.99, 1.63, 25.95], [3.78, 5.86, 36.56], [4.59, 4.46, 34.49], [2.98, 4.47, 32.37], [3.79, 5.85, 30.21], [4.56, 4.47, 28.06], [2.98, 4.51, 25.79], [6.2, 4.46, 36.56], [2.17, 3.07, 34.49], [5.4, 3.07, 32.37], [6.22, 4.47, 30.22], [2.2, 3.09, 28.1], [5.45, 3.02, 25.99], [3.78, 0.28, 36.56], [2.17, 5.86, 34.49], [5.4, 5.86, 32.37], [3.77, 0.26, 30.23], [2.19, 5.86, 28.11], [5.4, 5.92, 26.07]], "largest_force_eV_per_A": 0.035}, "run_times": ["structure search with the learned potential PET-MAD and D3 (79 atoms): 192 s on 16 vCPUs (AMD EPYC).", "r²SCAN+rVV10 potentials and edges of a bulk crystal in our DFT code (14 atoms): 5 s on 16 vCPUs (AMD EPYC).", "HSE06 band edges of a bulk crystal in our DFT code (14 atoms): 16 s on 16 vCPUs (AMD EPYC).", "r²SCAN+rVV10 relaxation of a slab in our DFT code, 3 runs (30 to 79 atoms): 30 to 143 s each on 16 vCPUs (Intel Xeon).", "r²SCAN+rVV10 single point of a slab in our DFT code, 3 runs (30 to 79 atoms): 30 to 200 s each on 16 vCPUs (AMD EPYC, Intel Xeon)."]}